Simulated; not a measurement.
{"formula": "SrPt2P2", "space_group": "P4/nmm", "property": "orbital make-up of the electronic states", "method": {"name": "r²SCAN, with Löwdin's projections of the states", "program": "our DFT code", "known_error": "In our tests on 61 crystals, our DFT code and VASP agreed within 0.05 eV on a centre and 1 point on a share nine times in ten, but another choice of orbitals often changes a share by 10 to 60% of itself, and typically moves a centre by 0.1 eV, or by 0.3 for an early metal's d and 0.7 for a metal's p."}, "notes": ["Our DFT code projects the states on free atoms' orbitals, made orthogonal by Löwdin's method, and our own script averages over energy, so counts and shares are approximate.", "A shell's centre is the mean energy of the middle 80% of its filled states, over all its element's atoms, and its marks are the means around their 10% and 90% points. Its count includes its share of the bonds, so a formally empty shell has one too.", "Energies are from the Fermi level, and states are counted down to −12 eV, or −17 for P 3p. A shell may have gaps between its marks, so its centre is a mean and needn't be a level. Weight in a distant band can pull a mark far out, and the centre too.", "Densities of states are of both spins, and are converged to about 5%, except beside narrow peaks and in dips. Those at the Fermi level are averaged over about 0.1 eV, so beside a steep edge they take in its tail.", "The rest of the states lies in shells that aren't named, such as most elements' outer s, or in no orbital, as between the atoms. Most metals' empty p shells aren't projected on, so their neighbours' counts and shares take in part of that weight.", "The empty d shell of Sr is projected on for the shares, and not for the counts.", "The d shell of Sr is wide enough to take in part of the neighbours' states, so its weight at the Fermi level can be too high.", "These states are calculated without spin–orbit coupling, which would split Pt 5d."], "values": {"filled_shells": {"Pt 5d": {"electrons_per_atom": 9.0, "centre_eV": -4.04, "lower_mark_eV": -6.4, "upper_mark_eV": -1.6}, "P 3p": {"electrons_per_atom": 3.8, "centre_eV": -4.5, "lower_mark_eV": -7.1, "upper_mark_eV": -0.8}}, "states_at_the_fermi_level_per_eV_per_atom": 0.66, "mean_states_per_eV_per_atom_in_ranges_from_the_fermi_level": {"−1.5 to 0 eV": 0.5, "−0.3 to 0 eV": 0.58, "0 to 0.3 eV": 0.44, "0 to 1.5 eV": 0.31}, "shares_at_the_fermi_level_percent": {"Pt 5d": 37, "P 3p": 35, "Sr 4d": 13, "the rest": 16}, "states_at_the_fermi_level_per_eV_per_atom_of_its_element": {"Sr 4d": 0.42, "Pt 5d": 0.6, "P 3p": 0.58}}, "structure": {"origin_choice": 2, "cell": {"a": 4.333, "c": 9.616}, "sites": [["Sr", "2c", 0.25, 0.25, 0.2556], ["Pt", "2a", 0.75, 0.25, 0], ["Pt", "2c", 0.25, 0.25, 0.6121], ["P", "2b", 0.75, 0.25, 0.5], ["P", "2c", 0.25, 0.25, 0.8683]], "relaxed_in": "r²SCAN", "starting_structure": "a guess, made by putting other elements into a known structure and scaling its cell"}, "ground_state": {"method": "r²SCAN", "program": "our DFT code", "energy_above_hull_meV_per_atom": 139, "magnetic_order": "none"}, "notes_on_the_results": {"notes": ["Within 1.5 eV of the Fermi level the density of states, per eV and atom and averaged over about 0.1 eV, is highest (0.67) at −0.05 eV. Within 1.5 eV of the Fermi level it is lowest (0.21) at +0.80 eV."]}, "run_times": {"this_property": ["Our DFT code, r²SCAN single point with density of states, 2 runs (10 atoms, 256 k-points, 1,575-point k-mesh for the density of states): 11 to 15 s each on 16 vCPUs (AMD EPYC).", "Of these, the runs added for the analysis of the shells (methods run: r²SCAN) used 4.0 vCPU-minutes.", "Of these, the runs added for the analysis of the Fermi level (methods run: r²SCAN) used 2.9 vCPU-minutes.", "A calculation may also rest on runs that weren't added for it."]}}